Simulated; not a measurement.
{"title": "Native point defects in Al3V", "crystal": {"formula": "Al3V", "structure": "D022", "space group": "I4/mmm (139)", "r²SCAN conventional cell's edges in Å, and its angles": [3.745, 3.745, 8.241, 90.0, 90.0, 90.0]}, "method": "Plane-wave PAW DFT in our DFT code, in a periodic cell of 108 sites, at the perfect crystal's lattice at 0 K, with no spin–orbit coupling or zero-point energy. The learned potential PET-MAD proposed the starting structures, and gives none of the values. Structures and vibrations are r²SCAN's, without spin, with 0.25 eV of Gaussian smearing and k-points about 0.25 Å⁻¹ apart. Energies are single points on an interpolated mesh that is three times as fine, extrapolated from 0.15 eV of smearing to none, each with a search for lower electronic and magnetic states at 0.40 Å⁻¹. PBEsol and RPBE take those structures, scaled to their own volumes of the crystal. The smooth cutoff's middle is 390 eV in r²SCAN and 360 eV in the others. Each energy is corrected to zero pressure, by r²SCAN's stress and bulk modulus. The vibrations of 2 higher forms were run separately, in 4 minutes on an H100, and aren't among its listed runs.", "lab_check": "This method missed its lab check. The main method differed from the measured values of 12 energies of vacancies' formation and migration by 12% on average; 5 elements' activation energies of self-diffusion by 3% on average; 5 elements' diffusion coefficients at high temperatures by a factor of 6.9 on average (all too low); 7 tracers' activation energies in compounds by 27% on average (5 too high); and 4 tracers' diffusion coefficients in compounds by a factor of 110 on average (all too low). Those are in Al, Co, Cu, Mo, MoSi2, Ni2Si, Ni3Al, NiAl, TiAl and W, and we found no firm value for Ru, Rh or Ir. Only the compounds' tracers were outside our limits. Compounds were taken as exactly stoichiometric, though a slight excess of one element can move their energies by more than these misses.", "our_tests": "In r²SCAN, in five or six crystals of high symmetry, cells of over twice the size moved 24 single defects' formation energies by 2% on average (0.13 eV at most), and 10 vacancies' barriers by 2% (0.08 eV). One of those cells' 9 searches for an interstitial missed its lowest form, by 0.2 eV. Denser k-points moved such energies by under 1% on average, and prefactors by up to threefold. A second search, on another potential, repeated 20 of 20 defects' barriers, and VASP's single points differed on 13 by under 1% on average (0.04 eV at most). A search can still miss a lower form or route. ", "about": "Defects are dilute and in equilibrium, which a real film may be far from at 400 °C or less. All methods take their entropies from r²SCAN's classical harmonic vibrations, with any under 1.0 THz raised to that, and with an even thermal expansion to first order. Electrons' and spins' entropies are left out. A compound's formation energies are effective ones: the slope of the Arrhenius plot of a defect's number at 300 °C, at a fixed composition, which is about zero for the defect that holds an excess. An excess of either element is held in solution, though a real crystal may shed it as another phase. Lengths are in Å, volumes in Å³, charges in e and moments in μB. Bader charges are rough, and are left out where the program found their basins unstable.", "search": "Each unlike site's vacancy or antisite was shaken, and an extra atom was tried in the holes and as dumbbells. DFT relaxed the lowest few of each. A compound's vacancy may fall lower by taking in an atom of the other element, which isn't sought here.", "supercell": [[0.0, -11.2342, 0.0], [-11.2342, 0.0, 0.0], [5.6171, -5.6171, -12.3617]], "perfect crystal, in r²SCAN": {"Al": {}, "V": {}}, "sets of far-apart defects that keep the composition, eV": {"the vacancies of one formula unit": {"r²SCAN": 7.24, "PBEsol": 6.74, "RPBE": 6.07}, "one antisite of each kind": {"r²SCAN": 3.45, "PBEsol": 3.15, "RPBE": 3.02}, "Al's vacancy and interstitial": {"r²SCAN": 7.09, "PBEsol": 6.82, "RPBE": 6.33}, "V's vacancy and interstitial": {"r²SCAN": 6.65, "PBEsol": 6.02, "RPBE": 5.93}}, "defects": [{"defect": "Al vacancy", "stoichiometric": {"effective formation energy, eV": {"r²SCAN": 1.96, "PBEsol": 1.83, "RPBE": 1.63}, "log10 of its share of the sites at 400 °C": {"r²SCAN": -14.2, "PBEsol": -13.2, "RPBE": -11.8}}, "0.2 at.% more Al": {"effective formation energy, eV": {"r²SCAN": 2.42, "PBEsol": 2.25, "RPBE": 2.02}, "log10 of its share of the sites at 400 °C": {"r²SCAN": -16.6, "PBEsol": -15.3, "RPBE": -13.7}}, "0.2 at.% more V": {"effective formation energy, eV": {"r²SCAN": 1.62, "PBEsol": 1.51, "RPBE": 1.34}, "log10 of its share of the sites at 400 °C": {"r²SCAN": -12.5, "PBEsol": -11.7, "RPBE": -10.4}}, "r²SCAN relaxation volume": -2.3, "in r²SCAN": {"parts": [{"part": "Al vacancy", "site's multiplicity and symmetry": "2, 4/mmm", "neighbours": {"Al": "8 at 2.71", "V": "4 at 2.72"}, "neighbours in the perfect cell": {"V": "4 at 2.65", "Al": "8 at 2.78"}}]}, "structure": {"elements, in order": "Al80V27", "positions": [[-1.9009, -11.2343, -6.1025], [-3.7445, -9.3912, -6.1018], [-0.0246, -11.2347, -4.1206], [1.8724, -11.2342, -6.1771], [-0.0008, -9.3651, -6.1751], [-7.465, -11.2339, -4.1205], [-5.5884, -11.2341, -6.1022], [-7.4889, -9.3649, -6.1754], [-5.6102, -9.3687, -0.0321], [-3.7447, -9.3916, -2.139], [-5.6138, -7.4903, -2.0657], [-3.7448, -7.5142, -4.1205], [-1.8755, -7.4903, -6.1752], [-3.7448, -5.6172, -6.1772], [-1.8795, -9.3688, -0.0326], [-0.0006, -9.3647, -2.0657], [-1.8758, -7.4903, -2.0658], [0.0076, -7.4816, -4.1207], [1.8723, -7.4889, -6.1871], [0.0005, -5.617, -6.1872], [-9.3618, -9.3618, -0.0021], [-7.489, -9.3647, -2.0657], [-9.362, -7.4886, -2.0539], [-7.4974, -7.4819, -4.1205], [-5.6139, -7.4902, -6.1754], [-7.49, -5.6172, -6.1872], [-1.8794, -13.0996, -8.2088], [-0.002, -13.1084, -10.3015], [-1.8711, -11.2342, -10.2899], [-5.6171, -5.6169, -0.002], [-3.7448, -5.6169, -2.0642], [-5.6138, -3.7438, -2.0658], [-3.7451, -3.7202, -4.1212], [-1.8757, -3.744, -6.1756], [-3.7448, -13.0772, -6.1022], [1.8725, -13.1065, -8.2392], [3.7467, -13.1085, -10.3014], [1.8723, -11.2341, -10.3015], [-1.8725, -5.6171, -0.0021], [0.0003, -5.6169, -2.054], [-1.8759, -3.7438, -2.066], [0.0078, -3.7523, -4.1206], [1.8725, -3.7453, -6.1871], [-0.0005, -13.1035, -6.1756], [-5.61, -13.0995, -8.209], [-3.7448, -13.1079, -10.2899], [-5.6184, -11.2341, -10.2899], [-9.3619, -5.6171, 0.0112], [-7.4899, -5.6171, -2.054], [-9.3618, -3.7455, -2.0539], [-7.4972, -3.7524, -4.1208], [-5.6139, -3.7439, -6.1756], [-7.4887, -13.1033, -6.1753], [-1.8793, -9.3688, -8.209], [-0.002, -9.3599, -10.3015], [-1.8704, -7.4914, -10.3014], [-5.6101, -1.8654, -0.0322], [-3.7448, -1.8425, -2.1397], [-5.589, -11.2341, -2.1383], [1.8722, -9.3619, -8.2391], [3.7466, -9.3599, -10.3016], [1.8723, -7.4908, -10.3129], [-1.8794, -1.8654, -0.0321], [-0.0006, -1.8694, -2.0658], [-1.9005, -11.2341, -2.1385], [-5.61, -9.3688, -8.2089], [-3.7447, -9.3605, -10.2899], [-5.6191, -7.4915, -10.3014], [-9.362, -1.8723, -0.002], [-7.489, -1.8694, -2.0656], [-9.3619, -11.2342, -2.064], [-1.8724, -5.6171, -8.2392], [-0.0013, -5.6171, -10.3128], [-1.8705, -14.9769, -10.3015], [1.8724, -5.6171, -8.2523], [3.7459, -5.6171, -10.3129], [1.8724, -14.9776, -10.3129], [-5.6171, -5.6172, -8.2393], [-3.7448, -5.6172, -10.3016], [-5.6191, -14.977, -10.3016], [-3.7446, -11.2342, -8.211], [0.002, -11.2342, -8.2405], [3.7427, -11.2341, -8.2405], [-5.6686, -9.3101, -4.1205], [-3.7446, -7.4874, -8.2404], [-1.8207, -9.3106, -4.1201], [0.0009, -7.4885, -8.2474], [1.8719, -9.3642, -4.1206], [3.7438, -7.4887, -8.2477], [-7.4905, -7.4884, 0.0064], [-5.6149, -5.6171, -4.1206], [-3.7448, -3.7469, -8.2407], [-3.7449, -7.4874, -0.0006], [-1.8748, -5.617, -4.1207], [0.001, -3.7457, -8.2477], [0.0009, -7.4885, 0.0066], [1.8723, -5.617, -4.1205], [3.7438, -3.7457, -8.2476], [-7.4905, -3.7456, 0.0065], [-5.6689, -1.9235, -4.1205], [-3.7448, -3.7467, -0.001], [-1.8209, -1.9242, -4.1209], [0.0009, -3.7457, 0.0064], [1.8726, -1.8701, -4.1204], [-7.4916, 0.0001, -0.0007], [-3.7448, 0.0, -0.0298], [0.0019, -0.0001, -0.0008]]}}, {"defect": "Al vacancy", "stoichiometric": {"effective formation energy, eV": {"r²SCAN": 2.2, "PBEsol": 2.02, "RPBE": 1.87}, "log10 of its share of the sites at 400 °C": {"r²SCAN": -15.4, "PBEsol": -14.1, "RPBE": -13.0}}, "0.2 at.% more Al": {"effective formation energy, eV": {"r²SCAN": 2.65, "PBEsol": 2.45, "RPBE": 2.26}, "log10 of its share of the sites at 400 °C": {"r²SCAN": -17.8, "PBEsol": -16.2, "RPBE": -14.9}}, "0.2 at.% more V": {"effective formation energy, eV": {"r²SCAN": 1.86, "PBEsol": 1.71, "RPBE": 1.58}, "log10 of its share of the sites at 400 °C": {"r²SCAN": -13.6, "PBEsol": -12.5, "RPBE": -11.6}}, "r²SCAN relaxation volume": -3.4, "in r²SCAN": {"parts": [{"part": "Al vacancy", "site's multiplicity and symmetry": "4, -4m2", "neighbours": {"Al": "4 at 2.46, 4 at 2.72", "V": "4 at 2.87"}, "neighbours in the perfect cell": {"Al": "4 at 2.65, 4 at 2.78", "V": "4 at 2.78"}}]}}, {"defect": "V vacancy", "stoichiometric": {"effective formation energy, eV": {"r²SCAN": 1.37, "PBEsol": 1.27, "RPBE": 1.17}, "log10 of its share of the sites at 400 °C": {"r²SCAN": -9.7, "PBEsol": -8.9, "RPBE": -8.2}}, "0.2 at.% more Al": {"effective formation energy, eV": {"r²SCAN": 0.0, "PBEsol": 0.0, "RPBE": 0.0}, "log10 of its share of the sites at 400 °C": {"r²SCAN": -2.6, "PBEsol": -2.6, "RPBE": -2.6}}, "0.2 at.% more V": {"effective formation energy, eV": {"r²SCAN": 2.39, "PBEsol": 2.21, "RPBE": 2.05}, "log10 of its share of the sites at 400 °C": {"r²SCAN": -15.0, "PBEsol": -13.7, "RPBE": -12.5}}, "r²SCAN relaxation volume": 0.3, "in r²SCAN": {"parts": [{"part": "V vacancy", "neighbours": {"Al": "4 at 2.58, 8 at 2.81"}, "neighbours in the perfect cell": {"Al": "4 at 2.65, 8 at 2.78"}}]}, "structure": {"elements, in order": "Al81V26", "positions": [[-3.7445, -11.2342, -4.1558], [-1.8514, -11.2342, -6.1585], [-3.7449, -9.341, -6.1586], [0.0045, -11.2342, -4.1247], [1.8723, -11.2343, -6.1731], [0.0007, -9.356, -6.1905], [-7.4937, -11.234, -4.1247], [-5.6385, -11.2348, -6.1587], [-7.4904, -9.3563, -6.1904], [-5.6189, -9.3595, 0.0009], [-3.7443, -9.3638, -2.0588], [-5.614, -7.4865, -2.0604], [-3.7443, -7.4851, -4.1248], [-1.8667, -7.4888, -6.1903], [-3.745, -5.6171, -6.1733], [-1.87, -9.3597, 0.0011], [0.0031, -9.3647, -2.0603], [-1.875, -7.4862, -2.0603], [-0.0019, -7.4914, -4.1215], [1.8727, -7.4894, -6.1792], [0.0006, -5.6175, -6.179], [-9.3618, -9.3662, 0.0041], [-7.4923, -9.3647, -2.0603], [-9.3617, -7.4871, -2.0616], [-7.4873, -7.4916, -4.1214], [-5.6232, -7.4887, -6.1904], [-7.49, -5.617, -6.1791], [-1.9235, -13.0553, -8.2413], [0.0005, -13.1125, -10.2916], [-1.8515, -11.234, -10.3239], [-5.6127, -5.6171, 0.0043], [-3.7446, -5.617, -2.0603], [-5.6139, -3.7475, -2.0603], [-3.7446, -3.7492, -4.1244], [-1.8662, -3.746, -6.1906], [-3.7445, -13.1286, -6.1584], [1.8711, -13.1094, -8.241], [3.7436, -13.1126, -10.2917], [1.872, -11.2343, -10.309], [-1.8767, -5.6168, 0.0042], [0.0026, -5.6168, -2.0615], [-1.8752, -3.7476, -2.0602], [-0.0019, -3.7424, -4.1214], [1.8722, -3.745, -6.1791], [0.0003, -13.1122, -6.1906], [-5.5654, -13.0559, -8.2415], [-3.7446, -13.128, -10.3239], [-5.6387, -11.2343, -10.3239], [-9.3617, -5.6168, 0.0351], [-7.4915, -5.6169, -2.0617], [-9.3615, -3.7467, -2.0617], [-7.4868, -3.7425, -4.1216], [-5.6231, -3.7455, -6.1908], [-7.4903, -13.1124, -6.1909], [-1.9243, -9.4124, -8.241], [0.0004, -9.3559, -10.2917], [-1.8667, -7.4887, -10.2916], [-5.6193, -1.8743, 0.001], [-3.7445, -1.87, -2.0591], [-5.6145, -11.234, -2.059], [1.8725, -9.359, -8.2414], [3.7439, -9.3562, -10.2916], [1.8725, -7.4893, -10.3031], [-1.8701, -1.8745, 0.0011], [0.0031, -1.8695, -2.0603], [-1.8744, -11.2342, -2.0588], [-5.5661, -9.4135, -8.2407], [-3.745, -9.3405, -10.3237], [-5.623, -7.4888, -10.2913], [-9.3614, -1.8679, 0.0043], [-7.492, -1.8691, -2.0604], [-9.3617, -11.2341, -2.0603], [-1.8689, -5.6183, -8.241], [0.0005, -5.6173, -10.303], [-1.8662, -14.9804, -10.2919], [1.8721, -5.6175, -8.2411], [3.7442, -5.617, -10.303], [1.8722, -14.9793, -10.3029], [-5.6208, -5.6166, -8.2412], [-3.7449, -5.6171, -10.3088], [-5.6232, -14.9799, -10.2918], [-0.0097, -11.2337, -8.2413], [3.753, -11.2347, -8.2415], [-5.6139, -9.3647, -4.1267], [-3.7455, -7.498, -8.241], [-1.8751, -9.3646, -4.1264], [-0.002, -7.4919, -8.2412], [1.8725, -9.3589, -4.1155], [3.7465, -7.4917, -8.2413], [-7.4925, -7.4865, 0.0061], [-5.6196, -5.6173, -4.1154], [-3.744, -3.7369, -8.2416], [-3.7446, -7.492, -0.0051], [-1.8692, -5.617, -4.1153], [-0.0025, -3.7433, -8.2411], [0.0035, -7.4863, 0.0063], [1.8726, -5.6169, -4.1151], [3.7459, -3.7428, -8.2412], [-7.4921, -3.7474, 0.006], [-5.6138, -1.8689, -4.1271], [-3.7448, -3.7417, -0.0051], [-1.8751, -1.8694, -4.1266], [0.0033, -3.7476, 0.0063], [1.8726, -1.875, -4.1153], [-7.4864, 0.0003, -0.0051], [-3.7446, 0.0001, -0.0054], [-0.0026, -0.0001, -0.0051]]}}, {"defect": "Al on V's site", "stoichiometric": {"effective formation energy, eV": {"r²SCAN": 2.09, "PBEsol": 1.89, "RPBE": 1.86}, "log10 of its share of the sites at 400 °C": {"r²SCAN": -14.1, "PBEsol": -12.6, "RPBE": -12.3}}, "0.2 at.% more Al": {"effective formation energy, eV": {"r²SCAN": 0.27, "PBEsol": 0.2, "RPBE": 0.29}, "log10 of its share of the sites at 400 °C": {"r²SCAN": -4.6, "PBEsol": -4.2, "RPBE": -4.8}}, "0.2 at.% more V": {"effective formation energy, eV": {"r²SCAN": 3.45, "PBEsol": 3.16, "RPBE": 3.03}, "log10 of its share of the sites at 400 °C": {"r²SCAN": -21.2, "PBEsol": -18.9, "RPBE": -18.0}}, "r²SCAN relaxation volume": 6.9, "in r²SCAN": {"parts": [{"part": "Al on V's site", "neighbours": {"Al": "4 at 2.72, 8 at 2.82"}}]}, "structure": {"elements, in order": "Al82V26", "positions": [[-3.7448, -11.2343, -4.1361], [-1.8248, -11.2342, -6.1771], [-3.7447, -9.3139, -6.1765], [0.0098, -11.2343, -4.1184], [1.8723, -11.2343, -6.1759], [0.0147, -9.3476, -6.1795], [-7.4994, -11.2343, -4.118], [-5.665, -11.2342, -6.1765], [-7.5042, -9.3475, -6.1794], [-5.6156, -9.3633, -0.0072], [-3.7448, -9.3651, -2.0673], [-5.6155, -7.488, -2.0602], [-3.7447, -7.4797, -4.1181], [-1.858, -7.4748, -6.1795], [-3.7447, -5.6171, -6.176], [-1.8738, -9.3634, -0.0073], [0.0015, -9.3635, -2.0603], [-1.874, -7.488, -2.0603], [0.0015, -7.4881, -4.1132], [1.8724, -7.4803, -6.1729], [0.0091, -5.6171, -6.1729], [-9.3617, -9.3717, -0.0021], [-7.491, -9.3635, -2.0602], [-9.3619, -7.4865, -2.0532], [-7.491, -7.488, -4.1131], [-5.6314, -7.4747, -6.1794], [-7.4987, -5.6171, -6.1729], [-1.824, -13.1549, -8.2411], [0.0148, -13.1209, -10.3026], [-1.8247, -11.2342, -10.3051], [-5.6073, -5.6173, -0.0021], [-3.7448, -5.6172, -2.0603], [-5.6156, -3.7464, -2.0602], [-3.7447, -3.7546, -4.1184], [-1.8581, -3.7594, -6.1796], [-3.7447, -13.1542, -6.1772], [1.8724, -13.1194, -8.2411], [3.7301, -13.121, -10.3028], [1.8724, -11.2343, -10.3064], [-1.8822, -5.6172, -0.0026], [0.0032, -5.6172, -2.0533], [-1.8739, -3.7464, -2.0604], [0.0014, -3.7462, -4.1133], [1.8724, -3.7539, -6.1729], [0.0147, -13.1209, -6.1796], [-5.6656, -13.1558, -8.2411], [-3.7447, -13.1542, -10.3051], [-5.665, -11.2342, -10.3058], [-9.3618, -5.6172, 0.0156], [-7.4926, -5.6172, -2.0532], [-9.3619, -3.748, -2.0533], [-7.4909, -3.7463, -4.1132], [-5.6314, -3.7595, -6.1795], [-7.5041, -13.1209, -6.1795], [-1.823, -9.3133, -8.2411], [0.0147, -9.3476, -10.3028], [-1.858, -7.4748, -10.3027], [-5.6156, -1.871, -0.0073], [-3.7448, -1.8694, -2.0673], [-5.614, -11.2343, -2.0673], [1.8724, -9.3491, -8.2412], [3.7301, -9.3475, -10.3029], [1.8724, -7.4803, -10.3094], [-1.8738, -1.871, -0.0074], [0.0016, -1.8709, -2.0603], [-1.8755, -11.2343, -2.0674], [-5.6665, -9.3123, -8.2411], [-3.7447, -9.3139, -10.3058], [-5.6313, -7.4747, -10.3029], [-9.3617, -1.8626, -0.0025], [-7.4911, -1.8709, -2.0603], [-9.3618, -11.2342, -2.0602], [-1.8595, -5.617, -8.2411], [0.0092, -5.6171, -10.3094], [-1.858, -14.9936, -10.3026], [1.8723, -5.617, -8.2412], [3.7355, -5.6172, -10.3094], [1.8724, -14.9881, -10.3094], [-5.6298, -5.6171, -8.2412], [-3.7446, -5.617, -10.3063], [-5.6314, -14.9937, -10.3028], [-3.7462, -11.2328, -8.2411], [0.0162, -11.2344, -8.2411], [3.7292, -11.2343, -8.2411], [-5.6152, -9.3639, -4.1418], [-3.7445, -7.4737, -8.2411], [-1.8745, -9.364, -4.1418], [0.0205, -7.4689, -8.2411], [1.8724, -9.3566, -4.1119], [3.7241, -7.4688, -8.2412], [-7.4915, -7.4875, 0.0212], [-5.6224, -5.6172, -4.112], [-3.7446, -3.7607, -8.2411], [-3.7447, -7.4949, -0.0086], [-1.8671, -5.6172, -4.1119], [0.0203, -3.7649, -8.2411], [0.0021, -7.4876, 0.0212], [1.8723, -5.6172, -4.1007], [3.7244, -3.7652, -8.2411], [-7.4915, -3.7469, 0.0213], [-5.6151, -1.8704, -4.1418], [-3.7447, -3.7396, -0.0086], [-1.8745, -1.8704, -4.1418], [0.002, -3.7469, 0.0212], [1.8724, -1.8777, -4.1119], [-7.4841, -0.0002, -0.0086], [-3.7448, -0.0001, -0.0199], [-0.0052, -0.0001, -0.0086]]}}, {"defect": "V on Al's site", "stoichiometric": {"effective formation energy, eV": {"r²SCAN": 1.36, "PBEsol": 1.26, "RPBE": 1.17}, "log10 of its share of the sites at 400 °C": {"r²SCAN": -9.8, "PBEsol": -9.1, "RPBE": -8.4}}, "0.2 at.% more Al": {"effective formation energy, eV": {"r²SCAN": 3.18, "PBEsol": 2.95, "RPBE": 2.73}, "log10 of its share of the sites at 400 °C": {"r²SCAN": -19.3, "PBEsol": -17.5, "RPBE": -15.9}}, "0.2 at.% more V": {"effective formation energy, eV": {"r²SCAN": -0.01, "PBEsol": -0.01, "RPBE": -0.01}, "log10 of its share of the sites at 400 °C": {"r²SCAN": -2.7, "PBEsol": -2.7, "RPBE": -2.7}}, "r²SCAN relaxation volume": -0.7, "in r²SCAN": {"parts": [{"part": "V on Al's site", "site's multiplicity and symmetry": "2, 4/mmm", "neighbours": {"V": "4 at 2.67", "Al": "8 at 2.75"}}]}, "structure": {"elements, in order": "Al80V28", "positions": [[-1.873, -11.2341, -6.1413], [-3.7447, -9.3625, -6.1412], [-0.0016, -11.2341, -4.1205], [1.8724, -11.2341, -6.1789], [0.0043, -9.3573, -6.1792], [-7.4878, -11.2342, -4.1207], [-5.6163, -11.2341, -6.1414], [-7.4936, -9.3574, -6.1792], [-5.6158, -9.3631, -0.0134], [-3.7448, -9.3626, -2.1], [-5.6214, -7.4852, -2.062], [-3.7448, -7.491, -4.1205], [-1.868, -7.4853, -6.1792], [-3.7447, -5.6172, -6.1788], [-1.8736, -9.3631, -0.0136], [0.0042, -9.3573, -2.062], [-1.868, -7.4853, -2.062], [0.0083, -7.4812, -4.1207], [1.8725, -7.4857, -6.1864], [0.0037, -5.6171, -6.1864], [-9.3617, -9.3618, 0.0], [-7.4935, -9.3574, -2.062], [-9.3618, -7.4857, -2.0548], [-7.4976, -7.4811, -4.1206], [-5.6215, -7.4853, -6.1792], [-7.493, -5.617, -6.1864], [-1.8736, -13.1052, -8.2278], [-0.0014, -13.1079, -10.3014], [-1.8722, -11.2341, -10.2935], [-5.6171, -5.617, 0.0], [-3.7447, -5.617, -2.0624], [-5.6214, -3.7488, -2.062], [-3.7446, -3.7429, -4.1211], [-1.8678, -3.7489, -6.1792], [-3.7446, -13.1058, -6.1415], [1.8724, -13.1066, -8.2411], [3.7462, -13.108, -10.3014], [1.8724, -11.2342, -10.3014], [-1.8723, -5.6171, 0.0], [0.0037, -5.6171, -2.0548], [-1.8679, -3.7488, -2.062], [0.0083, -3.7529, -4.1206], [1.8724, -3.7483, -6.1864], [0.0042, -13.1109, -6.1792], [-5.6158, -13.1053, -8.2278], [-3.7447, -13.1067, -10.2935], [-5.6172, -11.2342, -10.2934], [-9.3618, -5.6171, 0.0104], [-7.493, -5.617, -2.0548], [-9.3618, -3.7484, -2.0548], [-7.4976, -3.7528, -4.1206], [-5.6215, -3.7488, -6.1792], [-7.4935, -13.1109, -6.1792], [-1.8736, -9.363, -8.2278], [-0.0014, -9.3604, -10.3015], [-1.8709, -7.4909, -10.3015], [-5.6158, -1.8711, -0.0134], [-3.7446, -1.8717, -2.0997], [-5.6164, -11.2342, -2.0998], [1.8724, -9.3617, -8.2412], [3.7462, -9.3604, -10.3014], [1.8724, -7.4895, -10.3095], [-1.8736, -1.871, -0.0133], [0.0042, -1.8767, -2.062], [-1.8731, -11.234, -2.0999], [-5.6158, -9.3631, -8.2278], [-3.7447, -9.3617, -10.2935], [-5.6185, -7.4908, -10.3014], [-9.3618, -1.8724, 0.0], [-7.4936, -1.8768, -2.062], [-9.3617, -11.2341, -2.0623], [-1.8723, -5.6171, -8.2412], [-0.0001, -5.6171, -10.3095], [-1.8709, -14.9775, -10.3014], [1.8724, -5.617, -8.2516], [3.7449, -5.617, -10.3095], [1.8724, -14.9787, -10.3095], [-5.6171, -5.617, -8.2412], [-3.7447, -5.6171, -10.3015], [-5.6185, -14.9775, -10.3015], [-3.7447, -11.2342, -8.2219], [-0.0037, -11.2341, -8.2342], [3.7486, -11.2342, -8.2342], [-5.6348, -9.3441, -4.1206], [-3.7447, -7.4932, -8.2342], [-1.8547, -9.344, -4.1206], [0.0017, -7.4878, -8.2489], [1.8725, -9.3624, -4.1206], [3.7431, -7.4878, -8.2489], [-7.491, -7.4878, 0.0077], [-5.6163, -5.6169, -4.1206], [-3.7447, -3.7409, -8.2342], [-3.7447, -7.4932, -0.007], [-1.873, -5.617, -4.1206], [0.0016, -3.7464, -8.2489], [0.0017, -7.4878, 0.0076], [1.8725, -5.617, -4.1206], [3.7431, -3.7464, -8.2489], [-7.4911, -3.7464, 0.0077], [-5.6349, -1.8902, -4.1206], [-3.7447, -3.7409, -0.007], [-1.8544, -1.89, -4.1206], [0.0017, -3.7464, 0.0077], [1.8724, -1.8716, -4.1206], [-7.4856, 0.0, -0.007], [-3.7447, 0.0, -0.0194], [-0.0037, 0.0001, -0.007], [-3.7448, -11.2346, -4.1206]]}}, {"defect": "V on Al's site", "stoichiometric": {"effective formation energy, eV": {"r²SCAN": 1.65, "PBEsol": 1.54, "RPBE": 1.44}, "log10 of its share of the sites at 400 °C": {"r²SCAN": -11.1, "PBEsol": -10.3, "RPBE": -9.6}}, "0.2 at.% more Al": {"effective formation energy, eV": {"r²SCAN": 3.47, "PBEsol": 3.23, "RPBE": 3.01}, "log10 of its share of the sites at 400 °C": {"r²SCAN": -20.5, "PBEsol": -18.7, "RPBE": -17.1}}, "0.2 at.% more V": {"effective formation energy, eV": {"r²SCAN": 0.28, "PBEsol": 0.27, "RPBE": 0.27}, "log10 of its share of the sites at 400 °C": {"r²SCAN": -4.0, "PBEsol": -3.9, "RPBE": -3.9}}, "r²SCAN relaxation volume": 1.4, "in r²SCAN": {"parts": [{"part": "V on Al's site", "site's multiplicity and symmetry": "4, -4m2", "neighbours": {"Al": "4 at 2.64, 4 at 2.74", "V": "4 at 2.73"}, "moment": 1.34}]}}, {"defect": "Al interstitial", "stoichiometric": {"effective formation energy, eV": {"r²SCAN": 5.13, "PBEsol": 5.0, "RPBE": 4.7}, "log10 of its share of the sites at 400 °C": {"r²SCAN": -35.4, "PBEsol": -34.4, "RPBE": -32.2}}, "0.2 at.% more Al": {"effective formation energy, eV": {"r²SCAN": 4.67, "PBEsol": 4.57, "RPBE": 4.31}, "log10 of its share of the sites at 400 °C": {"r²SCAN": -33.1, "PBEsol": -32.3, "RPBE": -30.3}}, "0.2 at.% more V": {"effective formation energy, eV": {"r²SCAN": 5.47, "PBEsol": 5.31, "RPBE": 4.99}, "log10 of its share of the sites at 400 °C": {"r²SCAN": -37.2, "PBEsol": -36.0, "RPBE": -33.6}}, "r²SCAN relaxation volume": 24.8, "in r²SCAN": {"parts": [{"part": "Al interstitial", "neighbours": {"Al": "1 at 2.23, 4 at 2.36", "V": "4 at 2.79"}}], "dumbbell": "Al and Al share Al's site, 2.23 Å apart along about ⟨001⟩.", "other atoms far off any site, with that distance": [["Al", 1.12]]}, "structure": {"elements, in order": "Al82V27", "positions": [[-3.7446, -11.2347, -3.0038], [-3.7447, -9.1405, -6.3263], [0.0042, -11.2351, -4.1204], [1.8723, -11.2343, -6.1834], [0.0348, -9.3196, -6.1835], [-7.4938, -11.2347, -4.1205], [-5.839, -11.2341, -6.3258], [-7.5242, -9.3197, -6.1832], [-5.6421, -9.3368, 0.0379], [-3.745, -9.14, -1.9148], [-5.6593, -7.4552, -2.0575], [-3.745, -7.4871, -4.1207], [-1.8304, -7.4553, -6.1837], [-3.7449, -5.6173, -6.1834], [-1.8481, -9.3366, 0.038], [0.0347, -9.3198, -2.0578], [-1.8305, -7.4555, -2.0579], [-0.0043, -7.4938, -4.1207], [1.8724, -7.4703, -6.1787], [0.0189, -5.6173, -6.1787], [-9.3616, -9.3495, 0.009], [-7.5243, -9.3197, -2.0576], [-9.362, -7.4704, -2.0625], [-7.4854, -7.4939, -4.1207], [-5.6591, -7.4555, -6.1834], [-7.5082, -5.6174, -6.1787], [-1.8477, -13.1309, -8.279], [0.0016, -13.1048, -10.3012], [-1.8745, -11.2338, -10.3003], [-5.629, -5.6167, 0.0091], [-3.7448, -5.6173, -2.0578], [-5.6595, -3.7796, -2.0576], [-3.7449, -3.7489, -4.1205], [-1.8302, -3.7794, -6.1832], [-3.7449, -13.329, -6.3261], [1.8726, -13.1182, -8.25], [3.7431, -13.1048, -10.3013], [1.8724, -11.2338, -10.3013], [-1.8606, -5.6171, 0.0089], [0.0186, -5.6176, -2.0624], [-1.8301, -3.7793, -2.0577], [-0.0042, -3.7415, -4.1204], [1.8725, -3.7641, -6.1785], [0.0346, -13.149, -6.1832], [-5.642, -13.1311, -8.2793], [-3.7449, -13.1041, -10.3001], [-5.6152, -11.2339, -10.3003], [-9.3622, -5.6172, 0.0099], [-7.5085, -5.6174, -2.0625], [-9.3621, -3.7642, -2.0624], [-7.4853, -3.7414, -4.1206], [-5.6595, -3.7794, -6.1833], [-7.524, -13.1488, -6.183], [-1.8473, -9.3368, -8.2793], [0.0015, -9.3631, -10.3014], [-1.8739, -7.4878, -10.3013], [-5.6423, -1.8973, 0.038], [-3.745, -2.095, -1.9149], [-5.8394, -11.2343, -1.9151], [1.8726, -9.3496, -8.2502], [3.7433, -9.363, -10.3016], [1.8724, -7.4871, -10.3028], [-1.8473, -1.8969, 0.0375], [0.0345, -1.9149, -2.0579], [-1.65, -11.234, -1.9151], [-5.6421, -9.3364, -8.2793], [-3.745, -9.3636, -10.3004], [-5.6157, -7.4875, -10.3016], [-9.3623, -1.8838, 0.0092], [-7.5242, -1.9149, -2.0577], [-9.3618, -11.2344, -2.0574], [-1.8603, -5.6168, -8.2502], [0.002, -5.6168, -10.3026], [-1.8739, -14.98, -10.3012], [1.8724, -5.6167, -8.251], [3.7425, -5.6168, -10.3026], [1.8723, -14.9808, -10.3025], [-5.6289, -5.6172, -8.2502], [-3.7447, -5.6168, -10.3014], [-5.6157, -14.9801, -10.3013], [-1.6501, -11.2341, -6.3256], [-3.7446, -11.2349, -5.2363], [-3.7452, -11.2335, -8.2054], [0.0238, -11.2339, -8.2629], [3.7217, -11.2338, -8.2629], [-5.5571, -9.4235, -4.12], [-3.7444, -7.466, -8.2632], [-1.9324, -9.4238, -4.1213], [0.0125, -7.4769, -8.2461], [1.8721, -9.3556, -4.1205], [3.7324, -7.4768, -8.2463], [-7.5017, -7.4768, 0.0051], [-5.6234, -5.6177, -4.1206], [-3.7447, -3.768, -8.2629], [-3.7449, -7.4657, 0.0219], [-1.8664, -5.6179, -4.1206], [0.0123, -3.7564, -8.2455], [0.0119, -7.4772, 0.0048], [1.8724, -5.6176, -4.1205], [3.7327, -3.7567, -8.2459], [-7.5023, -3.7569, 0.0047], [-5.5563, -1.8119, -4.1203], [-3.7447, -3.7678, 0.022], [-1.9334, -1.812, -4.12], [0.0121, -3.7568, 0.0047], [1.8724, -1.8799, -4.1204], [-7.5131, 0.0, 0.0222], [-3.745, -0.0002, -0.0361], [0.0231, 0.0009, 0.0219]]}}, {"defect": "V interstitial", "stoichiometric": {"effective formation energy, eV": {"r²SCAN": 5.29, "PBEsol": 4.75, "RPBE": 4.76}, "log10 of its share of the sites at 400 °C": {"r²SCAN": -36.1, "PBEsol": -32.1, "RPBE": -32.2}}, "0.2 at.% more Al": {"effective formation energy, eV": {"r²SCAN": 6.65, "PBEsol": 6.02, "RPBE": 5.93}, "log10 of its share of the sites at 400 °C": {"r²SCAN": -43.2, "PBEsol": -38.5, "RPBE": -37.8}}, "0.2 at.% more V": {"effective formation energy, eV": {"r²SCAN": 4.26, "PBEsol": 3.8, "RPBE": 3.88}, "log10 of its share of the sites at 400 °C": {"r²SCAN": -30.8, "PBEsol": -27.4, "RPBE": -27.9}}, "r²SCAN relaxation volume": 25.4, "in r²SCAN": {"parts": [{"part": "V interstitial", "neighbours": {"V": "1 at 1.72", "Al": "1 at 2.33, 2 at 2.44"}}], "dumbbell": "V and V share V's site, 1.72 Å apart.", "other atoms far off any site, with that distance": [["V", 0.86]]}, "structure": {"elements, in order": "Al81V28", "positions": [[-3.7422, -11.2317, -4.1373], [-1.7136, -11.2206, -5.9764], [-3.7308, -9.2033, -5.9766], [0.0523, -11.2358, -4.0569], [1.8692, -11.2278, -6.1765], [0.0501, -9.318, -6.1388], [-7.4797, -11.2297, -4.1234], [-5.6022, -11.2365, -6.2132], [-7.4758, -9.3688, -6.1878], [-5.621, -9.3714, -0.0078], [-3.7512, -9.363, -2.055], [-5.6235, -7.4868, -2.0494], [-3.7464, -7.4372, -4.0571], [-1.8286, -7.4391, -6.1389], [-3.7384, -5.6201, -6.1765], [-1.8926, -9.382, -0.0224], [0.0018, -9.3636, -2.0602], [-1.8742, -7.4877, -2.0602], [0.0202, -7.4692, -4.098], [1.8969, -7.4737, -6.1666], [0.0158, -5.5924, -6.1666], [-9.3602, -9.4141, -0.0635], [-7.483, -9.3645, -2.0712], [-9.3554, -7.4883, -2.0656], [-7.4855, -7.4799, -4.1129], [-5.6382, -7.465, -6.1682], [-7.5006, -5.617, -6.1684], [-1.9064, -13.0726, -8.2412], [-0.0138, -13.0997, -10.2946], [-1.8874, -11.2319, -10.2693], [-5.6269, -5.6215, 0.0028], [-3.7612, -5.6007, -2.0603], [-5.6193, -3.7425, -2.0603], [-3.7403, -3.735, -4.1235], [-1.8794, -3.731, -6.1878], [-3.7471, -13.0914, -6.2131], [1.8515, -13.113, -8.2428], [3.6946, -13.1503, -10.3433], [1.8754, -11.2406, -10.3059], [-1.9247, -5.6154, -0.0635], [0.0011, -5.6106, -2.0657], [-1.8751, -3.7383, -2.0712], [0.0095, -3.7408, -4.1129], [1.8727, -3.756, -6.1684], [0.0246, -13.1279, -6.1682], [-5.8906, -13.3801, -8.1815], [-3.7587, -13.2651, -10.5056], [-5.7757, -11.2479, -10.5058], [-9.3643, -5.6195, 0.0167], [-7.4928, -5.6149, -2.0502], [-9.3596, -3.7481, -2.0502], [-7.4931, -3.7484, -4.0979], [-5.6256, -3.781, -6.136], [-7.5257, -13.1151, -6.1359], [-1.5985, -9.088, -8.3003], [0.0362, -9.3533, -10.3465], [-1.8637, -7.4533, -10.3465], [-5.6134, -1.8687, -0.0227], [-3.7469, -1.869, -2.0705], [-5.6138, -11.2364, -2.0705], [1.8931, -9.3554, -8.2396], [3.7201, -9.3407, -10.3141], [1.8722, -7.4782, -10.314], [-1.8819, -1.8763, -0.0077], [0.0027, -1.8788, -2.0494], [-1.8735, -11.2407, -2.0549], [-5.5832, -9.3958, -8.2411], [-3.7423, -9.377, -10.2693], [-5.6101, -7.5034, -10.2946], [-9.3662, -1.8822, 0.0029], [-7.4872, -1.8746, -2.0603], [-9.3454, -11.2506, -2.0603], [-1.8659, -5.5962, -8.2396], [0.0112, -5.6172, -10.314], [-1.8514, -15.0035, -10.3142], [1.8725, -5.617, -8.2412], [3.729, -5.6417, -10.3158], [1.8478, -14.9947, -10.3158], [-5.6235, -5.6381, -8.2427], [-3.7511, -5.6142, -10.3059], [-5.6607, -15.0292, -10.3433], [0.0129, -11.2069, -8.2214], [3.7315, -11.2615, -8.261], [-5.6195, -9.3452, -4.1031], [-3.7173, -7.4764, -8.2214], [-1.8438, -9.3333, -4.0744], [0.0929, -7.3965, -8.2348], [1.8945, -9.3553, -4.1111], [3.7542, -7.499, -8.2412], [-7.4871, -7.5061, -0.0175], [-5.6252, -5.5988, -4.1091], [-3.7722, -3.7581, -8.261], [-3.767, -7.496, -0.0096], [-1.8658, -5.5949, -4.1111], [-0.0095, -3.7352, -8.2412], [-0.0286, -7.518, -0.0463], [1.8795, -5.61, -4.1016], [3.6521, -3.8374, -8.2477], [-7.4941, -3.7494, 0.0201], [-5.6124, -1.8677, -4.1408], [-3.763, -3.7367, -0.0115], [-1.8558, -1.8749, -4.1031], [-0.0166, -3.7423, -0.0176], [1.8907, -1.8804, -4.1091], [-7.4814, -0.0183, -0.0116], [-3.7519, -0.0072, -0.019], [-0.0066, -0.0223, -0.0096], [-3.2127, -10.7024, -7.826], [-4.2767, -11.7658, -8.6563]]}}], "doubts": ["Some of these results are doubtful; see the notes after them."], "notes_on_the_results": {"doubts": ["The search found other magnetic states, lower by up to 0.07 eV in r²SCAN. Their energies are used, but their structures weren't relaxed again. r²SCAN tends to overstate metals' magnetism."]}, "run_times": ["r²SCAN relaxation of the crystal, and its stresses in each functional, in our DFT code (4 atoms): 86 s on 16 vCPUs (AMD EPYC).", "r²SCAN relaxation in our DFT code, 9 runs (107 to 109 atoms): 15 to 49 s each on 16 vCPUs (AMD EPYC).", "r²SCAN single point, with a search for lower electronic states, in our DFT code (108 atoms): 1,029 s on 16 vCPUs (AMD EPYC).", "PBEsol single point, with a search for lower electronic states, in our DFT code (108 atoms): 137 s on 16 vCPUs (AMD EPYC).", "RPBE single point, with a search for lower electronic states, in our DFT code (108 atoms): 148 s on 16 vCPUs (AMD EPYC).", "r²SCAN vibrations in our DFT code, 8 runs (107 to 109 atoms): 14 to 113 s each on one H200.", "search for forms on a learned potential, 6 runs (107 to 109 atoms): 31 to 192 s each on 16 vCPUs (AMD EPYC, Intel Xeon).", "r²SCAN single points on proposed structures in our DFT code, 6 runs (107 to 109 atoms): 20 to 61 s each on 16 vCPUs (AMD EPYC).", "r²SCAN single point, with a search for lower electronic states, in our DFT code, 8 runs (107 to 109 atoms): 15 to 32 s each on one H200.", "PBEsol single point, with a search for lower electronic states, in our DFT code, 8 runs (107 to 109 atoms): 12 to 18 s each on one H200.", "RPBE single point, with a search for lower electronic states, in our DFT code, 8 runs (107 to 109 atoms): 12 to 16 s each on one H200."]}